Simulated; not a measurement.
{"property": "local vibrational modes of a defect", "host": "4H-SiC", "formula": "SiC", "defect": "F on a site of C paired with vanadium (V, which isn't a vacancy) on a site of Si", "symbol": "F_C–V_Si", "charge": "+2", "space_group_of_the_host": "P6_3mc", "series": ["Local modes of F on a site of C paired with another defect, in 4H-SiC", "Local modes of F_C–V_Si in 4H-SiC, by charge", "Local modes of F_C–V_Si(+2) across hosts"], "method": "Every value is calculated by DFT, and not measured, in the plane-wave PAW program VASP 6.6.1, and is in the meta-GGA r²SCAN unless it's under another method's name. The cell has 96 sites, on the lattice of r²SCAN in our DFT code, with one mean-value k-point, a cutoff of 500 eV and the PAW files C_GW_new, F_GW_new, Si and V_sv_GW. Its charge has a uniform background, and its forces no correction for that. Each run began with a rough one in PBEsol, from neutral atoms, whose mismatch in charge can set off a BRMIX warning there. The form and spin that it starts from were the lowest at this charge in HSE06, in a search of many sites, shapes and spins in our DFT code, on an earlier build, in which this charge is stable for some Fermi levels. That leaves out states whose carrier spreads into the host's bands. Such a search misses a lower form in about 4% of cases. r²SCAN relaxed that start, and moved the light atom (F#1) by ±0.02 Å along three axes. The other force constants began as the perfect supercell's in r²SCAN, with guessed springs for new bonds. Those that a local mode needs were then calculated, by further moves along it, until at least 95% of it lay along calculated moves. That analysis is by our own code. To compare methods, the screened hybrid HSE06 and the GGAs PBEsol and RPBE were each set to relax the defect in that cell, and to move one light atom there along its stiffest axis. All keep that one lattice. Each method's own would change its values. There is no dispersion term, spin–orbit coupling, temperature or zero-point expansion of the lattice.", "lab_check": "For modes of heavier atoms, r²SCAN passed a check against 45 measured lines in semiconductors, with none in an oxide. It found no mode for one. Its harmonic values of the rest were 2.0% off on average and 9% at worst, and its changes between defects in one host were 8% off, with the right sign in 269 of the 270 that were over 3%. HSE06 was about 2% off, and PBEsol and RPBE 3 to 4% too low. Over both H and heavier atoms, 45 isotope shifts were 4.6% off. Most of the measured lines were read in abstracts, reviews and tables, and no mode in a gap of the host's bands was among them.", "known_error": "In 95 defects in oxides, nitrides and other crystals with wide gaps, a cell of about twice this size changed local modes by 0.5% on average and 2.6% at most, but for one that relaxed otherwise. A 2×2×2 k-mesh changed those of about 120 defects by 0.2% on average and 3% at most. Harder PAW files at 950 eV changed 115 defects' modes by 0.5% on average and 7% at most. Moving every atom changed three defects' by at most 0.2%. A mode near a band's edge can count as local in one cell and not in another, and one can be missed if it's weakly localised, above all in a gap, or if it lies mostly on a displaced neighbour. Under 1,000 cm⁻¹ HSE06's values, which come from its forces, are now and then rough. ", "definitions": "A local mode here lies outside the perfect crystal's phonon bands (over 1% above their top, or in a gap and 2.5% clear of them), and has at least 30% of its kinetic energy on the light atoms and their neighbours. The defect's other atoms may have modes of their own, which are given apart, and only where they were calculated and lie over 2% above the bands. The point group is that of the atoms within about 3 Å of the defect, to 0.05 Å. Modes that it makes degenerate are given as one, at their mean, since the cell's shape and its k-points can split them, and can lower the point group too. Wavenumbers are harmonic unless they're called anharmonic, and are for each element's commonest isotope. Whether a mode shows in infrared absorption or Raman scattering isn't calculated. A light atom's force constants and own wavenumbers are with every other atom held, along its three principal axes, and aren't lines of a spectrum. Its quartiles are those of the wavenumbers among which its kinetic energy along that axis is shared once all atoms move. Inside the host's bands these are rough, since they rest mostly on the perfect crystal's force constants, and are no sharp lines. A small v is a vacancy.", "notes": ["In the run with a net spin of 0 μB the energy stopped changing before the density was self-consistent, so that energy is rough.", "PBEsol has no values, as by our test it relaxed to another structure, or put the unpaired electrons elsewhere.", "RPBE has no values, as by our test it relaxed to another structure, or put the unpaired electrons elsewhere."], "structure_in_r²SCAN": {"shape": "One F lies 0.30 Å from a 4-fold site of C, with 3 Si at 1.86 to 2.37 Å and 1 V at 2.06 Å. One V lies on a 4-fold site of Si, with 3 C at 1.99 to 2.03 Å and 1 F at 2.06 Å. Those two atoms are 2.06 Å apart.", "point_group": "C1", "atoms_Å": {"F#1": "0.000 0.000 0.000", "Si#2": "-1.573 0.779 0.625", "V#3": "0.167 -2.003 0.459", "Si#4": "1.980 0.825 0.664"}, "largest_force_left_eV/Å": 0.008}, "electrons_in_r²SCAN": {"net_spin_μB": 2, "moments_in_the_atoms'_spheres_μB": {"V#3": 1.64}, "least_gap_within_one_spin_at_the_k_point_eV": 1.21, "energies_of_other_net_spins_above_it_unrelaxed_eV": {"0 μB, with every electron paired (opposed spins weren't tried, and may lie lower)": 1.46, "4 μB": 2.28}}, "top_of_the_host's_phonon_bands_in_r²SCAN": "956 cm⁻¹, from the force constants of a perfect cell of 160 sites. Those lack the long-range field of the longest longitudinal optical waves, which may lie higher, or in a gap. Without that field a gap among the optical bands can also close, and a mode in it then isn't listed.", "local_modes": "In r²SCAN none was found about F#1, whose motion is shared among the host's own modes, or only weakly localised.", "light_atoms_in_r²SCAN": [{"atom": "F#1", "neighbours_Å": {"Si#2": 1.863, "V#3": 2.062, "Si#4": 2.246}, "principal_axes": [{"axis": "0.18 -0.97 0.18", "force_constant_eV/Å²": 10.3, "own_wavenumber_cm⁻¹": 385, "quartiles_cm⁻¹": [320, 410, 440]}, {"axis": "0.73 0.01 -0.68", "force_constant_eV/Å²": 3.94, "own_wavenumber_cm⁻¹": 237, "quartiles_cm⁻¹": [190, 200, 210]}, {"axis": "-0.66 -0.25 -0.71", "force_constant_eV/Å²": 2.71, "own_wavenumber_cm⁻¹": 197, "quartiles_cm⁻¹": [140, 140, 140]}]}], "own_wavenumber_of_F#1_along_its_stiffest_axis": {"by_method_cm⁻¹": {"r²SCAN": 385, "HSE06": 382}, "methods'_range_as_%_of_their_mean": 0.6}, "bonds_by_method_Å": {"F#1–Si#2": {"r²SCAN": 1.863, "HSE06": 1.873}}, "host_crystal": {"primitive_cell_Å": ["3.0779 0.0000 0.0000", "-1.5390 2.6655 0.0000", "0.0000 0.0000 10.0772"], "supercell_matrices": {"96 sites": [[4, 2, 0], [-2, 2, 0], [1, 2, 1]]}}, "run_times": ["r²SCAN relaxation, force constants and local modes, in VASP, in the small cell (96 atoms): 2,056 s on 16 vCPUs (AMD EPYC).", "HSE06 relaxation and displacements, in VASP, in the small cell (96 atoms): 5,595 s on 32 vCPUs (AMD EPYC).", "PBEsol relaxation and displacements, in VASP, in the small cell (96 atoms): 1,066 s on 16 vCPUs (Intel Xeon).", "RPBE relaxation and displacements, in VASP, in the small cell (96 atoms): 829 s on 16 vCPUs (AMD EPYC).", "r²SCAN single point at another spin, in VASP, in the small cell, 2 runs (96 atoms): 141 to 606 s each on 16 vCPUs (AMD EPYC, Intel Xeon)."]}